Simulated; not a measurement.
{"material": "R3m NiS(10-11) on C2/c Nb₂O₅(100)", "family": "metals on semiconductors and insulators", "design": {"substrate": "Nb2O5", "film": "NiS", "fit": 1}, "method": "One abrupt interface between two stoichiometric slabs in vacuum, at 0 K, with the film strained to the substrate. Indices are on the axes of each space group's standard setting. Each crystal was relaxed beforehand in r²SCAN+rVV10 in VASP. The learned potential PET-MAD ranked its faces and endings, and with D3 chose the arrangement, and but for magnetic metals and some other magnets set the film's thinning and inner displacements and each slab's far face, which DFT holds as they are. r²SCAN+rVV10 in our DFT code (PAW, 480 eV, dipole correction) relaxed up to 6 Å on each side of the interface, and the same atoms of each slab alone, for up to three pairs of endings. The values are those of the pair with the highest work of separation less the cost of its two cuts, which is the potential's less what the bare slabs gain in DFT. That pair's bare film is then compared, by its shape, with a table, made once beforehand, of the substrates that this library's calculations relaxed for the same cut of its face. Here the most like of them lies clearly above the lowest in a cell that tiles this one, of those with no more paired anions. So the film is also started from that lowest slab, strained to fit, and relaxed and run in the same way as the search's. It ends 0.35 J/m² lower, so the work of separation, the film's bare levels and the dipole are that film's. Band edges are those of the unstrained bulk crystals in HSE06, plus any spin–orbit shift, lined up by the atoms' potentials in each slab's middle, and followed to the interface along any field there. The spin–orbit shifts of Nb₂O₅ are from r²SCAN in VASP.", "check_against_measurements": {"summary": "The barriers were compared with published measurements on 249 pairs, whatever face was measured and with a pair's two barriers related by its measured gap, and were 0.45 eV off for electrons and 0.53 for holes (root mean square), with the largest misses on wide gaps. Their differences between two substrates under one metal beat predicting none, though for electrons only narrowly without the gaps of over 5 eV, but those between two metals on one substrate didn't: they were 0.44 eV off against 0.38, though 70% of those measured at 0.2 eV or more had the right sign. The works were compared with those of 62 pairs, mostly from liquid drops on ceramics or glass and then raised by 28% (the median by which the solid metals' calculated surface energies exceed their liquids' measured surface tensions), and were 0.76 J/m² too high on average, most of all on nitrides, SiC and diamond, and their differences were worse than predicting none (1.04 against 0.54 J/m²). The dipole is unchecked. Where two metals' barriers were calculated to differ by 0.65 eV or more, the measured difference was typically a third of that, so a ranking of metals is the calculation's, and may not hold in real contacts. The 25 electron barriers that were calculated at 0.6 eV or less, with 1.5 eV or more for holes, were 0.5 eV too low on average. About a fifth of the library was added after this comparison: most of its magnets, ordered alloys and semimetals, every crystal of over 24 atoms, and those with Pr, Nd or a noble gas. Eleven electron barriers with those metals, seven of them Cr's, were then 0.77 eV off, or 0.43 without Cr on BN, which was 2.2 eV too low. Three more were stopped unfinished.", "properties": {"electron barrier": {"bar": "missed, with an error in a change of substrate of 0.63 eV, against a bar of 0.40 and 1.31 for predicting no change", "least_change_taken_as_resolved": "0.65 eV"}, "hole barrier": {"bar": "missed, with an error in a change of substrate of 0.80 eV, against a bar of 0.40 and 1.71 for predicting no change", "least_change_taken_as_resolved": "0.8 eV"}}, "failed": {"a barrier's change between two metals on one substrate": "an error of 0.44 eV, against a bar of 0.40 and 0.38 for predicting no change", "work of separation": "an error in a change of 1.04 J/m², against a bar of 0.45 and 0.54 for predicting no change"}}, "known_limit": "Against measurements of liquid metals on crystals with a gap, this method's works of separation did worse than predicting no change. They are those of ideal, clean faces, and can be many times the measured ones, above all on diamond, SiC and nitrides. Our DFT code often warns that a k-mesh, which is shifted off Γ, lacks the crystal's symmetry. For 107 bulk crystals with that warning, the HSE06 gaps were within 0.1 eV of VASP's. Its effect on the slabs is untested.", "warnings": ["Nothing tests how far the two crystals would react in time, or whether this interface could be grown. Other faces, endings or oxygen contents can give very different values."], "caution": "Some of these results are doubtful; see the notes after them.", "substrate": {"formula": "Nb2O5", "space_group": "C2/c", "lattice_lengths_A": [12.77, 4.868, 5.545], "face": "(100)", "cells_in_the_ending": 1, "outer_planes_before_relaxing": "O₂, Nb₂ at 0.8 Å, O₂ at 1.2 Å, O₂ at 2.5 Å", "on_the_relaxed_bare_face": "each element's outermost atom lies at a depth of 0.0 Å for O and 0.8 Å for Nb", "hse06_gap_eV": 4.1, "r2scan_rvv10_gap_without_spin_orbit_coupling_eV": 3.09, "spin_orbit_coupling_included": true, "bare_ionisation_energy_eV": 8.82, "bare_electron_affinity_eV": 4.73}, "film": {"formula": "NiS", "space_group": "R3m", "lattice_lengths_A": [9.471, 9.471, 3.118], "face": "(10-11)", "cells_in_the_ending": 1, "outer_planes_before_relaxing": "S, Ni at 0.4 Å, Ni₂ at 1.1 Å, S₂ at 1.9 Å", "on_the_relaxed_bare_face": "each element's outermost atom lies at a depth of 0.0 Å for S and 1.3 Å for Ni", "note": "The lattice lengths are the unstrained crystal's, and the bare levels the strained film's.", "bare_work_function_eV": 5.39}, "fit": "2 cells of NiS(10-11) on 2 of Nb₂O₅(100), with [01-1-1] along [001], in 54.0 Å² and 132 atoms; the film is strained by +1.8% and −4.3% in the plane and +1.4% along its normal", "values": {"electron_barrier_eV": 0.57, "hole_barrier_eV": 3.52, "work_of_separation_J_per_m2": 0.64, "shortest_distance_across_A": 1.93, "interface_dipole_eV": 0.09}, "standard_errors": {}, "definitions": {"electron_barrier_eV": "The substrate's conduction edge less the Fermi level.", "hole_barrier_eV": "The Fermi level less the substrate's valence edge.", "work_of_separation_J_per_m2": "The energy to part the interface into two relaxed slabs, with the film still strained.", "shortest_distance_across_A": "The shortest distance between an atom of the substrate and one of the film.", "interface_dipole_eV": "How far joining raises the film's levels against the substrate's, from where a common vacuum level puts them."}, "search": ["the learned potential PET-MAD, with D3's dispersion, relaxed 32 placings, and has a work of separation of 0.97 J/m² for this one, against its own bare slabs", "Nb₂O₅ ends, before relaxing and in one cell of its face, in O₂, Nb₂ at 0.8 Å, O₂ at 1.2 Å, O₂ at 2.5 Å", "NiS ends, before relaxing and in one cell of its face, in S, Ni at 0.4 Å, Ni₂ at 1.1 Å, S₂ at 1.9 Å"], "other_endings": [], "bonding": "shortest distance across 1.93 Å (Ni–O, the film's atom first); contacts within 1.17 times their covalent radii and 0.7 Å of both atoms' shortest: Ni–O 3.7 per nm² at 1.93–1.97 Å, S–Nb 3.7 per nm² at 2.72–2.77 Å", "structure": {"cell_A": [[0.0, 5.545, 0.0], [-9.736, 0.0, 0.0], [0.0, 0.0, 43.2]], "symbols": "O O Nb Nb O O O O O O Nb Nb O O O O Nb Nb O O O O O O Nb Nb O O O O Nb Nb O O O O O O Nb Nb O O O O Nb Nb O O O O O O Nb Nb O O O O Nb Nb O O O O O O Nb Nb O O O O Nb Nb O O O O O O Nb Nb O O S S Ni Ni Ni S S S Ni Ni Ni S S S Ni Ni Ni S S S Ni Ni Ni S S S Ni Ni Ni S S S Ni Ni Ni S S S Ni Ni Ni S S S Ni Ni Ni S", "substrate_atoms": 84, "positions_from_the_learned_potential_A": [[-4.73, 5.12, 6.6], [-0.14, 2.35, 6.6], [-3.79, 3.54, 7.4], [-1.09, 0.77, 7.4], [-2.54, 2.12, 7.38], [-2.33, 4.9, 7.38], [-0.51, 0.87, 9.19], [-4.36, 3.64, 9.19], [-2.15, 2.78, 10.52], [-2.72, 0.01, 10.53], [-1.18, 1.32, 10.93], [-3.68, 4.09, 10.93], [-0.35, 4.97, 11.73], [-4.52, 2.2, 11.73], [-2.08, 1.14, 12.82], [-2.79, 3.91, 12.82], [-1.26, 4.81, 13.64], [-3.61, 2.03, 13.64], [-0.28, 3.34, 14.02], [-4.59, 0.57, 14.02], [-2.92, 2.5, 15.36], [-1.95, 5.27, 15.36], [-4.59, 4.43, 16.7], [-0.28, 1.66, 16.7], [-3.61, 2.97, 17.08], [-1.26, 0.19, 17.08], [-2.79, 1.09, 17.9], [-2.08, 3.86, 17.9], [-4.52, 2.8, 19.01], [-0.35, 0.02, 18.99], [-3.69, 0.91, 19.82], [-1.2, 3.67, 19.75], [-2.7, 4.99, 20.2], [-2.16, 2.22, 20.2], [-0.45, 4.12, 21.51], [-4.32, 1.34, 21.59], [-2.38, 0.04, 23.16], [-2.49, 2.89, 23.2], [-1.07, 4.26, 23.23], [-3.73, 1.48, 23.37], [-0.1, 2.74, 24.22], [-4.78, 5.51, 24.28], [-9.59, 5.12, 6.6], [-5.01, 2.35, 6.6], [-8.66, 3.54, 7.4], [-5.95, 0.77, 7.4], [-7.41, 2.12, 7.38], [-7.2, 4.9, 7.38], [-5.38, 0.87, 9.19], [-9.22, 3.64, 9.19], [-7.02, 2.78, 10.52], [-7.58, 0.01, 10.53], [-6.05, 1.32, 10.93], [-8.55, 4.09, 10.93], [-5.22, 4.97, 11.73], [-9.38, 2.2, 11.73], [-6.95, 1.14, 12.82], [-7.65, 3.91, 12.82], [-6.13, 4.81, 13.64], [-8.48, 2.03, 13.64], [-5.14, 3.34, 14.02], [-9.46, 0.57, 14.02], [-7.79, 2.5, 15.36], [-6.82, 5.27, 15.36], [-9.46, 4.43, 16.7], [-5.14, 1.66, 16.7], [-8.48, 2.97, 17.08], [-6.13, 0.19, 17.08], [-7.65, 1.09, 17.9], [-6.95, 3.86, 17.9], [-9.39, 2.79, 18.99], [-5.22, 0.03, 19.01], [-8.54, 0.9, 19.75], [-6.06, 3.68, 19.8], [-7.59, 4.99, 20.2], [-7.03, 2.22, 20.21], [-5.4, 4.16, 21.57], [-9.3, 1.36, 21.5], [-7.15, 0.34, 23.2], [-7.53, 3.07, 23.09], [-6.04, 4.21, 23.33], [-8.63, 1.46, 23.21], [-5.04, 2.73, 24.05], [-9.64, 5.54, 24.07], [-3.41, 2.96, 36.58], [-1.66, 5.51, 36.6], [-0.22, 1.13, 35.57], [-1.66, 3.61, 35.58], [-2.66, 1.38, 35.16], [-9.4, 3.1, 34.77], [-2.72, 3.13, 33.62], [-1.16, 0.45, 33.63], [-9.25, 1.73, 32.92], [-0.78, 3.9, 32.91], [-1.83, 1.85, 32.03], [-3.69, 0.79, 31.71], [-1.8, 3.74, 30.71], [-0.15, 0.95, 30.71], [-3.48, 5.02, 29.9], [-9.62, 4.43, 29.95], [-0.98, 2.35, 29.14], [-2.85, 1.31, 28.86], [-1.11, 4.07, 27.59], [-9.29, 1.38, 27.55], [-2.78, 5.43, 27.21], [-8.9, 4.81, 27.07], [-0.54, 2.67, 26.07], [-2.43, 1.56, 25.85], [-8.28, 0.19, 36.58], [-6.53, 2.74, 36.6], [-5.08, 3.9, 35.57], [-6.53, 0.84, 35.58], [-7.53, 4.15, 35.16], [-4.53, 0.33, 34.77], [-7.59, 0.36, 33.62], [-6.03, 3.23, 33.63], [-4.38, 4.5, 32.92], [-5.65, 1.13, 32.91], [-6.7, 4.62, 32.03], [-8.56, 3.56, 31.71], [-6.67, 0.99, 30.73], [-5.03, 3.72, 30.73], [-8.34, 2.27, 29.9], [-4.74, 1.65, 29.93], [-5.88, 5.11, 29.18], [-7.76, 4.1, 28.83], [-6.0, 1.28, 27.63], [-4.41, 4.15, 27.65], [-7.63, 2.67, 27.19], [-4.06, 2.05, 27.2], [-5.28, 5.47, 26.13], [-7.14, 4.33, 25.87]], "relaxed_positions_A": [[-4.73, 5.12, 6.6], [-0.14, 2.35, 6.6], [-3.79, 3.54, 7.4], [-1.09, 0.77, 7.4], [-2.54, 2.12, 7.38], [-2.33, 4.9, 7.38], [-0.51, 0.87, 9.19], [-4.36, 3.64, 9.19], [-2.15, 2.78, 10.52], [-2.72, 0.01, 10.53], [-1.18, 1.32, 10.93], [-3.68, 4.09, 10.93], [-0.35, 4.97, 11.73], [-4.52, 2.2, 11.73], [-2.08, 1.14, 12.82], [-2.79, 3.91, 12.82], [-1.26, 4.81, 13.64], [-3.61, 2.03, 13.64], [-0.28, 3.34, 14.02], [-4.59, 0.57, 14.02], [-2.92, 2.5, 15.36], [-1.95, 5.27, 15.36], [-4.59, 4.43, 16.7], [-0.28, 1.66, 16.7], [-3.61, 2.97, 17.08], [-1.26, 0.19, 17.08], [-2.79, 1.09, 17.9], [-2.08, 3.86, 17.9], [-4.52, 2.8, 19.0], [-0.35, 0.02, 18.98], [-3.7, 0.93, 19.84], [-1.19, 3.69, 19.78], [-2.7, 5.01, 20.2], [-2.16, 2.24, 20.2], [-0.45, 4.13, 21.5], [-4.35, 1.36, 21.56], [-2.38, 0.12, 23.08], [-2.56, 2.96, 23.22], [-1.1, 4.34, 23.24], [-3.75, 1.56, 23.39], [-0.16, 2.71, 24.15], [-4.74, 5.46, 24.2], [-9.59, 5.12, 6.6], [-5.01, 2.35, 6.6], [-8.66, 3.54, 7.4], [-5.95, 0.77, 7.4], [-7.41, 2.12, 7.38], [-7.2, 4.9, 7.38], [-5.38, 0.87, 9.19], [-9.22, 3.64, 9.19], [-7.02, 2.78, 10.52], [-7.58, 0.01, 10.53], [-6.05, 1.32, 10.93], [-8.55, 4.09, 10.93], [-5.22, 4.97, 11.73], [-9.38, 2.2, 11.73], [-6.95, 1.14, 12.82], [-7.65, 3.91, 12.82], [-6.13, 4.81, 13.64], [-8.48, 2.03, 13.64], [-5.14, 3.34, 14.02], [-9.46, 0.57, 14.02], [-7.79, 2.5, 15.36], [-6.82, 5.27, 15.36], [-9.46, 4.43, 16.7], [-5.14, 1.66, 16.7], [-8.48, 2.97, 17.08], [-6.13, 0.19, 17.08], [-7.65, 1.09, 17.9], [-6.95, 3.86, 17.9], [-9.39, 2.8, 18.98], [-5.22, 0.03, 19.0], [-8.55, 0.92, 19.77], [-6.04, 3.7, 19.83], [-7.59, 5.01, 20.19], [-7.04, 2.24, 20.2], [-5.42, 4.16, 21.57], [-9.33, 1.36, 21.48], [-7.19, 0.31, 23.22], [-7.54, 3.03, 23.01], [-6.06, 4.28, 23.37], [-8.65, 1.53, 23.21], [-5.12, 2.69, 24.05], [-9.63, 5.52, 24.07], [-3.22, 3.06, 36.73], [-1.46, 5.61, 36.75], [-0.02, 1.23, 35.72], [-1.47, 3.71, 35.73], [-2.46, 1.48, 35.31], [-9.2, 3.2, 34.92], [-2.52, 3.23, 33.78], [-0.96, 0.55, 33.78], [-9.05, 1.83, 33.07], [-0.58, 4.0, 33.06], [-1.63, 1.95, 32.18], [-3.5, 0.89, 31.87], [-1.67, 3.75, 30.75], [-0.07, 1.02, 30.74], [-3.33, 5.1, 30.1], [-9.46, 4.47, 30.12], [-0.85, 2.39, 29.14], [-2.75, 1.31, 28.94], [-1.14, 4.03, 27.52], [-9.33, 1.33, 27.48], [-2.81, 5.41, 27.28], [-8.9, 4.76, 27.14], [-0.61, 2.6, 26.03], [-2.51, 1.52, 25.86], [-8.08, 0.29, 36.73], [-6.33, 2.84, 36.75], [-4.89, 4.0, 35.72], [-6.33, 0.94, 35.73], [-7.33, 4.25, 35.31], [-4.34, 0.43, 34.92], [-7.39, 0.46, 33.78], [-5.83, 3.33, 33.78], [-4.18, 4.6, 33.07], [-5.45, 1.23, 33.06], [-6.5, 4.72, 32.18], [-8.36, 3.66, 31.87], [-6.53, 1.0, 30.75], [-4.94, 3.8, 30.77], [-8.2, 2.34, 30.09], [-4.57, 1.69, 30.11], [-5.76, 5.16, 29.17], [-7.68, 4.1, 28.91], [-6.05, 1.23, 27.53], [-4.44, 4.09, 27.61], [-7.67, 2.64, 27.21], [-4.08, 1.98, 27.33], [-5.28, 5.38, 26.09], [-7.16, 4.28, 25.86]], "largest_force_eV_per_A": 0.064}, "notes_on_the_results": {"warnings": ["Alone, the slab of Nb₂O₅ has states deep in its gap, as a face that isn't fully reconstructed does. Its bare levels, the dipole and the work may therefore be far from a real surface's, and so may the line-up where the crystals hardly bond.", "Alone, the slab of NiS has rearranged, moving an atom of S by 1.9 Å. Its bare levels are that slab's, and the work is measured against it.", "The joined cell is the search's own, and wasn't started again from the lower bare film, so it may not be the lowest. A lower one would have a higher work, and could have another line-up and dipole.", "The comparison with measurements had each search's own bare slabs and joined cell, so it doesn't test a work that is found this way."]}, "run_times": ["structure search with the learned potential PET-MAD and D3 (132 atoms): 355 s on 16 vCPUs (AMD EPYC).", "r²SCAN+rVV10 potentials and edges of a bulk crystal in our DFT code (14 atoms): 8 s on 16 vCPUs (Intel Xeon).", "HSE06 band edges of a bulk crystal in our DFT code (14 atoms): 19 s on 16 vCPUs (Intel Xeon).", "r²SCAN+rVV10 relaxation of a slab in our DFT code, 3 runs (48 to 132 atoms): 72 to 548 s each on 16 vCPUs (AMD EPYC).", "r²SCAN+rVV10 single point of a slab in our DFT code, 3 runs (48 to 132 atoms): 51 to 219 s each on 16 vCPUs (AMD EPYC).", "r²SCAN+rVV10 relaxation of the film that starts from the table's slab in our DFT code (48 atoms): 161 s on 16 vCPUs (Intel Xeon).", "r²SCAN+rVV10 single point of the film that starts from the table's slab in our DFT code (48 atoms): 43 s on 16 vCPUs (Intel Xeon).", "HSE06 band edges of Nb₂O₅, at listed points and over the zone, in our DFT code (14 atoms): 18 s on 16 vCPUs (AMD EPYC)."]}